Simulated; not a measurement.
{"material": "amorphous Si₅₅La₂₅Sr₂₀ oxynitride with 19% N", "family": "silicate, aluminate and oxynitride glasses", "design": {"Al": 0, "Mg": 0, "Sr": 20, "La": 25, "Y": 0, "Sc": 0, "Ta": 0, "Ti": 0, "nitrogen": 19}, "nominal_atomic_percent": {"Si": 21.74, "La": 9.88, "Sr": 7.91, "O": 48.98, "N": 11.49}, "method": "One small cell of this glass, which a learned potential quenched from the melt. r²SCAN in the DFT code relaxed the atoms without spin, in a cell whose volume the potential had set, and HSE06 was run on the result. A gap lies between a cell's highest filled and lowest empty levels at Γ, so tail and defect states count. The formation energy is from the elements' crystals and O₂ and N₂ molecules, with no correction. The quench is many orders of magnitude faster than any real melt's, and the glass has no hydrogen or pores, so a deposited film may be denser or lighter. This composition may crystallise, unmix or lose nitrogen when it is really melted.", "check_against_measurements": "None of these values has been checked against measurements.", "atoms_in_the_cell": {"La": 8, "N": 10, "O": 39, "Si": 18, "Sr": 6}, "shows_crystalline_order": false, "formation_energy_ev_per_atom": -2.797, "r2scan_gap_ev": 3.351, "hse06_gap_ev": 4.275, "relaxation": {"converged": true, "steps": 9, "energy_change_ev": -0.179, "largest_force_left_ev_per_angstrom": 0.052}, "structure_from_the_learned_potential": {"cubic_cell_side_angstrom": 10.572, "positions_angstrom": {"La": [[3.008, 6.749, 10.452], [7.539, 10.319, 7.059], [2.908, 1.211, 3.872], [10.352, 2.804, 2.357], [5.884, 1.606, 0.861], [9.845, 7.446, 1.641], [2.043, 10.377, 0.084], [4.416, 5.082, 3.742]], "N": [[8.419, 1.829, 0.495], [4.816, 7.572, 2.496], [5.797, 5.418, 5.563], [5.32, 1.012, 7.459], [9.284, 3.653, 9.044], [2.597, 9.566, 2.515], [6.842, 1.627, 5.34], [1.877, 2.843, 0.218], [9.009, 3.409, 4.968], [9.071, 5.485, 3.209]], "O": [[1.303, 7.51, 6.687], [8.953, 7.104, 10.047], [8.432, 5.974, 5.998], [6.84, 6.272, 7.974], [1.311, 7.378, 3.899], [6.885, 8.634, 9.131], [2.085, 4.954, 8.934], [1.96, 9.706, 5.08], [10.503, 9.405, 3.286], [7.244, 3.22, 2.972], [1.101, 7.977, 0.19], [6.632, 3.332, 9.806], [9.191, 10.076, 5.377], [4.113, 2.592, 2.02], [8.84, 9.671, 0.102], [4.198, 2.621, 5.368], [3.43, 2.743, 8.464], [5.885, 6.714, 0.013], [3.364, 4.995, 1.361], [10.394, 0.881, 9.417], [9.246, 8.924, 8.126], [8.48, 4.422, 0.949], [0.231, 5.449, 5.403], [5.198, 10.303, 2.146], [0.093, 0.614, 1.349], [6.623, 8.119, 6.005], [2.872, 5.85, 5.346], [7.511, 7.891, 1.925], [1.93, 3.395, 2.887], [4.706, 0.035, 5.028], [8.644, 1.071, 3.411], [6.406, 5.5, 2.22], [0.508, 1.239, 4.145], [3.85, 8.874, 0.336], [4.49, 7.251, 8.459], [4.253, 0.89, 10.045], [9.112, 1.484, 7.379], [0.965, 2.7, 8.067], [2.766, 0.054, 8.137]], "Si": [[7.811, 4.705, 2.424], [5.234, 1.41, 5.794], [4.143, 9.047, 1.948], [8.185, 3.333, 10.276], [8.531, 8.538, 9.502], [1.535, 9.003, 3.69], [6.17, 7.045, 1.627], [9.5, 0.612, 0.228], [9.882, 0.164, 4.092], [1.425, 6.573, 5.369], [9.285, 5.061, 4.849], [6.005, 7.222, 9.032], [7.895, 2.368, 4.299], [10.014, 2.256, 8.469], [3.973, 1.146, 8.465], [6.844, 6.505, 6.247], [2.814, 3.466, 1.48], [2.032, 3.329, 9.177]], "Sr": [[3.8, 8.838, 6.576], [6.707, 9.409, 3.797], [0.524, 10.055, 7.05], [10.312, 6.068, 8.194], [4.004, 4.839, 7.211], [7.38, 3.528, 7.199]]}}, "structure_relaxed_by_dft": {"cubic_cell_side_angstrom": 10.572, "positions_angstrom": {"La": [[3.031, 6.75, 10.495], [7.543, 10.291, 7.036], [2.95, 1.158, 3.819], [10.35, 2.786, 2.325], [5.879, 1.639, 0.858], [9.865, 7.467, 1.645], [2.048, 10.366, 0.05], [4.522, 4.914, 3.79]], "N": [[8.425, 1.845, 0.473], [4.854, 7.633, 2.513], [5.841, 5.352, 5.646], [5.389, 1.19, 7.472], [9.233, 3.654, 8.992], [2.559, 9.53, 2.516], [6.827, 1.513, 5.233], [1.866, 2.87, 0.224], [8.922, 3.415, 5.04], [9.091, 5.473, 3.223]], "O": [[1.356, 7.422, 6.668], [8.983, 7.122, 10.053], [8.47, 6.003, 6.015], [6.906, 6.279, 8.016], [1.26, 7.351, 3.886], [6.911, 8.651, 9.14], [2.048, 4.978, 8.942], [1.916, 9.661, 5.08], [10.465, 9.383, 3.262], [7.267, 3.23, 2.95], [1.122, 7.982, 0.178], [6.606, 3.384, 9.876], [9.192, 10.054, 5.355], [4.139, 2.687, 2.017], [8.861, 9.681, 0.097], [4.251, 2.629, 5.258], [3.411, 2.783, 8.45], [5.906, 6.743, 0.039], [3.208, 5.059, 1.472], [10.404, 0.893, 9.419], [9.277, 8.938, 8.125], [8.52, 4.444, 0.936], [0.245, 5.388, 5.391], [5.086, 10.386, 2.233], [0.101, 0.602, 1.343], [6.623, 8.097, 6.035], [2.881, 5.804, 5.246], [7.531, 7.92, 1.951], [1.901, 3.283, 2.893], [4.64, 0.006, 5.141], [8.671, 1.085, 3.384], [6.433, 5.522, 2.231], [0.521, 1.215, 4.163], [3.867, 8.914, 0.341], [4.533, 7.24, 8.464], [4.259, 0.917, 10.023], [9.093, 1.463, 7.385], [0.951, 2.697, 8.073], [2.819, 0.095, 8.064]], "Si": [[7.839, 4.714, 2.405], [5.236, 1.412, 5.783], [4.123, 9.069, 1.958], [8.174, 3.36, 10.266], [8.555, 8.553, 9.502], [1.496, 8.975, 3.686], [6.188, 7.073, 1.652], [9.509, 0.625, 0.221], [9.884, 0.161, 4.075], [1.434, 6.514, 5.33], [9.278, 5.044, 4.867], [6.045, 7.225, 9.052], [7.889, 2.353, 4.285], [10.0, 2.256, 8.459], [4.002, 1.202, 8.445], [6.87, 6.486, 6.293], [2.784, 3.492, 1.504], [2.014, 3.352, 9.181]], "Sr": [[3.765, 8.755, 6.547], [6.647, 9.407, 3.825], [0.535, 10.124, 7.034], [10.249, 6.05, 8.132], [3.93, 4.874, 7.207], [7.304, 3.437, 7.213]]}}, "run_times": ["a learned potential's quench at 7 K/ps in LAMMPS, 4 melts to a run, 4 runs (400 to 402 atoms): 4,209 to 4,425 s each on 4 vCPUs (AMD EPYC).", "a learned potential's quench of 6 small cells in LAMMPS (81 atoms): 283 s on 4 vCPUs (AMD EPYC).", "r²SCAN relaxation, 6 runs (76 to 81 atoms): 34 to 66 s each on 16 vCPUs (AMD EPYC, Intel Xeon).", "r²SCAN single point, 6 runs (76 to 81 atoms): 8 to 17 s each on 16 vCPUs (AMD EPYC, Intel Xeon).", "HSE06 single point, 6 runs (76 to 81 atoms): 17 to 47 s each on 16 vCPUs (Intel Xeon)."]}